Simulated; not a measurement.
{"formula": "Rb4Zr6BCl18", "space_group": "C2/m", "property": "band gap", "method": {"name": "HSE06, without phonons or spin–orbit coupling", "program": "dft", "known_error": "We have no test on such magnets, and in our tests on 44 magnetic insulators of 3d metals HSE06 missed the measured gap by 0.7 eV on average."}, "notes": ["The least direct gap is taken within one spin.", "Coordinates of k are in the reciprocal axes of the conventional cell.", "The remaining notes are on the crystal's structure and ground state.", "r²SCAN+rVV10 can choose the wrong magnetic order, or give one to a crystal that really has none."], "structure": {"cell": {"a": 10.712, "b": 16.841, "c": 9.7, "beta": 116.08}, "sites": [["Rb", "8j", 0.0974, 0.3407, 0.315], ["Zr", "4i", 0.1171, 0, 0.8438], ["Zr", "8j", 0.1484, 0.0993, 0.1531], ["B", "2a", 0, 0, 0], ["Cl", "4g", 0, 0.2164, 0], ["Cl", "4i", 0.2505, 0, 0.681], ["Cl", "4i", 0.3283, 0, 0.334], ["Cl", "8j", 0.0364, 0.1076, 0.3346], ["Cl", "8j", 0.1846, 0.2915, 0.6713], ["Cl", "8j", 0.2071, 0.3927, 0.9984]], "relaxed_in": "r²SCAN+rVV10", "starting_structure": "a guess, made by putting other elements into another crystal's structure, and relaxing or resizing it with learned potentials"}, "values": {"band_gap_eV": 0.62, "gap_type": "indirect", "valence_top_at": "Γ", "conduction_bottom_at": "zone-boundary point k = (0, 1, 0.5)", "least_direct_gap_eV": 0.66, "least_direct_gap_at": "Γ", "sizes_of_the_largest_moments_within_atomic_spheres_μB": {"Zr": 0.1}}, "ground_state": {"method": "r²SCAN+rVV10", "program": "dft", "energy_above_hull_meV_per_atom": 12, "band_gap_eV": 0.23, "magnetic_order": "ferromagnetic", "kind_of_order_is_decided_in_this_method": false}, "notes_on_the_results": {"notes": ["Both edges belong to the minority spin."]}, "run_times": {"this_property": ["HSE06 single point with band energies, 2 runs (29 atoms, 12 k-points, spin-polarised): 38 s (bands at 3 k-points) and 45 s (bands at 5 k-points) on 32 vCPUs (AMD EPYC)."]}}